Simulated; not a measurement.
{"series": "Pairs of Be on a site of C with a defect on a site of C in diamond, at the charge -1", "what_changes": "the partner", "about": "These values are gathered from the members' own records, and the series may have further members that aren't given here. A pair of members is compared in the methods that have both. The methods disagree on it if two put it in opposite orders, each by more than any stated margin, and it's otherwise too close to tell if one is within that margin. Signs are counted likewise. A percentage is null where the mean size is within the margin. Agreement between methods doesn't show that they're right.", "quantities": [{"quantity": "the relaxation volume with the Fermi level tied to the valence band's edge, in Å³", "methods_and_checks": ["Plane-wave PAW DFT, from supercells' stresses, with each method on its own lattice. Against measurements, and as a share of their mean size, HSE06 missed the volumes of 12 dopants in Si, Ge, GaAs and diamond by 20% on average, the pressure shifts of 16 levels in Si, Ge, GaAs and InP by 19%, and the traceless dipoles of 6 defects in Si and diamond by 26%, with every clear sign right. Most of those levels' shifts are largely the band's own. No other host was checked, and so no oxide or nitride."], "members": [{"member": "Al on a site of C", "HSE06": 9.9, "DD-r²SCAN": 9.9, "r²SCAN": 10.1}, {"member": "As on a site of C", "HSE06": 13.8, "DD-r²SCAN": 13.9, "r²SCAN": 14.1}, {"member": "B on a site of C", "HSE06": 5.8, "DD-r²SCAN": 5.9, "r²SCAN": 5.9}, {"member": "Be on a site of C", "HSE06": 6.8, "DD-r²SCAN": 6.9, "r²SCAN": 7.2}, {"member": "Ge on a site of C", "HSE06": 13.1, "DD-r²SCAN": 13.2, "r²SCAN": 13.4}, {"member": "Mg on a site of C", "HSE06": 10.7, "DD-r²SCAN": 10.7, "r²SCAN": 10.9}, {"member": "N on a site of C", "HSE06": 3.0, "DD-r²SCAN": 3.0, "r²SCAN": 3.1}, {"member": "O on a site of C", "HSE06": 5.5, "DD-r²SCAN": 5.6, "r²SCAN": 5.7}, {"member": "S on a site of C", "HSE06": 11.0, "DD-r²SCAN": 11.1, "r²SCAN": 11.5}, {"member": "Si on a site of C", "HSE06": 11.2, "DD-r²SCAN": 11.4, "r²SCAN": 11.5}, {"member": "Sn on a site of C", "HSE06": 17.8, "DD-r²SCAN": 18.0, "r²SCAN": 18.3}, {"member": "a vacancy of C", "HSE06": 0.8, "DD-r²SCAN": 1.0, "r²SCAN": 0.8, "HSEsol": 0.6}], "agreement": {"margin": 0.7, "all methods": {"on_each_member's_sign": {"agree": 11, "disagree": 0, "too_close_to_tell": 1}, "on_each_pair's_order": {"agree": 61, "disagree": 0, "too_close_to_tell": 5}}, "DD-r²SCAN against HSE06": {"on_each_member's_sign": {"agree": 12, "disagree": 0}, "on_each_pair's_order": {"agree": 61, "disagree": 0, "too_close_to_tell": 5}, "mean_difference": 0.1, "mean_absolute_difference_as_percent_of_the_mean_size": 1.1, "mean_absolute_difference_in_changes_between_members_as_percent_of_their_mean_size": 1.4}, "r²SCAN against HSE06": {"on_each_member's_sign": {"agree": 12, "disagree": 0}, "on_each_pair's_order": {"agree": 61, "disagree": 0, "too_close_to_tell": 5}, "mean_difference": 0.258, "mean_absolute_difference_as_percent_of_the_mean_size": 2.8, "mean_absolute_difference_in_changes_between_members_as_percent_of_their_mean_size": 3.2}}}]}